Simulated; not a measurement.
{"material": "amorphous As₂₆Si₅S₆₉", "family": "chalcogenide glasses", "design": {"Ge": 0, "As": 26, "Sb": 0, "Si": 5, "Ga": 0, "chalcogens": {"S": 100}}, "nominal_atomic_percent": {"As": 26, "Si": 5, "S": 69.0}, "method": "One small cell of this glass, which a learned potential quenched from the melt. r²SCAN-D3 in the DFT code relaxed the atoms without spin, in a cell whose volume the potential had set, and HSE06 was run on the result. A gap lies between a cell's highest filled and lowest empty levels at Γ. The gap without tail states leaves about four orbitals per hundred atoms out of each band. The formation energy is from the elements' crystals, with no correction. The quench is many orders of magnitude faster than any real melt's, and the glass has no hydrogen or pores, so a deposited film may be denser or lighter. This composition may crystallise or unmix when it is really melted. In tests r²SCAN-D3 lowered the potential's resting cells by 20 to 75 meV/atom, so the potential's structures are approximate.", "check_against_measurements": "None of these values has been checked against measurements.", "atoms_in_the_cell": {"As": 22, "S": 57, "Si": 4}, "shows_crystalline_order": false, "formation_energy_ev_per_atom": -0.13, "r2scan_gap_ev": 1.583, "r2scan_gap_without_tail_states_ev": 2.335, "hse06_gap_ev": 2.228, "hse06_gap_without_tail_states_ev": 3.003, "relaxation": {"converged": true, "steps": 25, "energy_change_ev": -2.801, "largest_force_left_ev_per_angstrom": 0.038}, "structure_from_the_learned_potential": {"cubic_cell_side_angstrom": 13.201, "positions_angstrom": {"As": [[9.482, 4.691, 6.426], [8.777, 5.516, 9.366], [3.143, 4.886, 8.894], [10.587, 12.576, 9.985], [0.413, 7.936, 4.786], [1.626, 5.77, 11.93], [8.722, 12.876, 5.426], [11.466, 10.596, 4.909], [2.338, 11.516, 8.067], [4.243, 1.427, 11.093], [6.708, 9.076, 2.849], [1.471, 1.636, 8.54], [11.823, 7.298, 12.954], [12.382, 5.553, 9.247], [3.297, 2.456, 5.763], [10.921, 13.119, 0.13], [3.828, 6.266, 6.113], [1.809, 0.433, 0.033], [0.817, 3.573, 1.528], [8.485, 6.728, 3.844], [5.747, 3.022, 1.57], [8.134, 7.502, 0.001]], "S": [[12.462, 10.644, 12.064], [1.943, 9.624, 9.3], [7.573, 5.214, 5.308], [11.42, 10.455, 10.312], [4.08, 1.369, 3.919], [8.704, 8.476, 11.205], [2.755, 4.419, 2.514], [4.504, 12.039, 8.728], [8.241, 0.145, 7.619], [3.764, 11.25, 4.923], [1.954, 6.161, 7.411], [2.844, 10.128, 11.092], [0.339, 7.599, 11.513], [7.554, 1.427, 4.585], [9.254, 12.695, 11.827], [4.402, 8.47, 6.418], [4.147, 4.531, 1.007], [0.551, 4.316, 10.556], [11.495, 9.532, 0.282], [5.646, 8.749, 9.358], [9.904, 5.327, 2.098], [2.403, 2.287, 12.058], [9.691, 6.631, 7.612], [11.558, 6.894, 4.71], [12.81, 3.939, 3.422], [10.794, 0.693, 5.438], [12.397, 3.918, 7.566], [5.924, 7.568, 12.686], [13.116, 6.819, 1.574], [11.946, 1.602, 12.158], [6.152, 10.978, 11.653], [6.505, 6.818, 2.758], [5.356, 3.4, 10.788], [11.042, 2.985, 0.194], [12.405, 2.14, 8.512], [7.178, 2.97, 11.648], [1.15, 1.392, 1.992], [7.989, 8.885, 4.711], [12.757, 10.691, 6.814], [5.018, 1.654, 7.018], [7.272, 3.994, 0.195], [1.651, 1.004, 6.361], [13.11, 9.793, 3.607], [9.994, 1.608, 1.356], [5.062, 5.371, 7.771], [8.532, 3.61, 8.175], [3.336, 6.398, 10.567], [5.778, 11.756, 5.211], [11.863, 12.706, 4.138], [5.247, 0.965, 13.166], [3.776, 9.251, 4.602], [8.358, 9.37, 1.295], [0.063, 8.705, 6.941], [1.193, 12.834, 9.532], [3.865, 12.994, 0.878], [9.076, 11.689, 8.514], [10.625, 4.9, 10.548]], "Si": [[4.719, 10.507, 10.148], [5.64, 0.713, 5.198], [11.789, 5.759, 2.898], [6.642, 8.933, 11.24]]}}, "structure_relaxed_by_dft": {"cubic_cell_side_angstrom": 13.201, "positions_angstrom": {"As": [[9.081, 4.793, 6.456], [8.508, 5.381, 9.552], [3.077, 4.944, 8.883], [10.694, 12.719, 10.192], [0.318, 7.853, 5.036], [1.473, 5.785, 11.815], [8.716, 12.798, 5.828], [11.39, 10.457, 4.938], [2.462, 11.686, 7.936], [4.462, 0.975, 11.537], [6.599, 8.957, 2.513], [1.356, 1.866, 8.082], [11.851, 7.402, 13.172], [12.08, 5.48, 9.307], [3.321, 2.62, 5.562], [11.341, 0.123, 0.455], [3.673, 6.409, 6.058], [1.437, 0.44, 13.12], [1.008, 3.439, 1.576], [8.131, 6.744, 3.959], [5.972, 3.104, 1.4], [8.201, 7.41, 13.112]], "S": [[12.711, 10.692, 12.12], [2.046, 9.873, 9.266], [7.119, 5.406, 5.431], [11.749, 10.665, 10.32], [4.234, 1.534, 3.772], [8.818, 8.459, 11.126], [2.953, 4.438, 2.393], [4.609, 12.099, 8.616], [8.248, 0.163, 7.989], [3.757, 11.316, 4.461], [1.8, 5.745, 7.141], [2.99, 10.307, 11.05], [0.191, 7.641, 11.552], [7.669, 1.408, 4.918], [9.641, 12.852, 12.196], [3.422, 8.689, 6.379], [4.258, 4.465, 0.824], [0.409, 4.269, 10.485], [11.575, 9.7, 0.294], [5.74, 8.823, 9.255], [10.186, 4.957, 2.093], [2.639, 2.115, 12.158], [9.422, 6.596, 7.851], [11.54, 6.685, 4.691], [0.061, 3.914, 3.584], [10.839, 0.399, 5.712], [12.035, 3.966, 7.555], [6.008, 7.659, 12.57], [0.094, 6.695, 1.611], [12.666, 1.291, 12.25], [6.315, 11.035, 11.579], [6.433, 6.659, 2.464], [5.39, 2.773, 10.4], [10.856, 3.555, 0.734], [12.299, 2.091, 8.294], [7.24, 2.759, 11.285], [1.232, 1.238, 2.034], [7.465, 8.839, 4.61], [12.562, 10.668, 6.874], [4.879, 1.691, 6.933], [7.187, 4.041, 12.894], [1.555, 1.193, 5.917], [0.013, 9.678, 3.815], [10.437, 1.775, 1.768], [4.93, 5.676, 7.785], [8.172, 3.613, 8.138], [3.066, 6.602, 10.422], [5.793, 11.842, 4.944], [11.531, 12.566, 4.073], [5.787, 0.897, 0.295], [3.753, 9.341, 4.373], [8.555, 9.17, 1.332], [12.602, 8.642, 7.056], [1.255, 13.109, 9.228], [4.495, 12.874, 1.161], [8.976, 11.745, 9.026], [10.418, 4.755, 10.655]], "Si": [[4.871, 10.595, 10.079], [5.642, 0.764, 5.168], [12.077, 5.567, 2.962], [6.772, 8.991, 11.099]]}}, "run_times": ["a learned potential's quench at 0.5 K/ps in LAMMPS, 4 melts to a run, 4 runs (400 atoms): 4,254 to 6,722 s each on 4 vCPUs (AMD EPYC, Intel Xeon).", "a learned potential's quench of 6 small cells in LAMMPS (78 atoms): 259 s on 4 vCPUs (AMD EPYC).", "r²SCAN-D3 relaxation, 6 runs (78 to 83 atoms): 149 to 314 s each on 16 vCPUs (AMD EPYC, Intel Xeon).", "r²SCAN-D3 single point, 6 runs (78 to 83 atoms): 10 to 14 s each on 16 vCPUs (AMD EPYC, Intel Xeon).", "HSE06 single point, 6 runs (78 to 83 atoms): 17 to 47 s each on 16 vCPUs (AMD EPYC, Intel Xeon)."]}